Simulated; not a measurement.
{"series": "A monolayer of CuGaP₂Se₆, of CuInP₂S₆'s type", "what_changes": "the vertical field", "about": "These values are gathered from the members' own records, and the series may have further members that aren't given here. A pair of members is compared in the methods that have both. The methods disagree on it if two put it in opposite orders, each by more than any stated margin, and it's otherwise too close to tell if one is within that margin. Signs are counted likewise. A percentage is null where the mean size is within the margin. Agreement between methods doesn't show that they're right.", "quantities": [{"quantity": "the gap in the polar form, in eV", "methods_and_checks": ["Plane-wave PAW DFT in VASP, for free-standing layers with static nuclei, each in its method's own structure. Any values in HSE06 or the RPA are instead single points on the r²SCAN+rVV10 structures. Each layer's type of structure is assumed, and it may never have been made in that form. A step is the electrostatic potential in the vacuum above less that below. The top of the reversal is the highest point of the path by which every cell reverses at once, with the lattice held and with no field or carriers. Its mirror image is then as high, and a path through a symmetric midway form crosses both. The response to a field wasn't checked against measurements. The atoms are held."], "members": [{"member": "−2 V/nm", "r²SCAN+rVV10": 1.243, "PBEsol": 0.929, "LDA": 0.91, "HSE06": 1.858}, {"member": "−1 V/nm", "r²SCAN+rVV10": 1.24, "PBEsol": 0.929, "LDA": 0.909}, {"member": "−0.4 V/nm", "r²SCAN+rVV10": 1.237, "PBEsol": 0.928, "LDA": 0.908}, {"member": "0 V/nm", "r²SCAN+rVV10": 1.235, "PBEsol": 0.928, "LDA": 0.907, "HSE06": 1.885}, {"member": "+0.4 V/nm", "r²SCAN+rVV10": 1.233, "PBEsol": 0.927, "LDA": 0.906}, {"member": "+1 V/nm", "r²SCAN+rVV10": 1.23, "PBEsol": 0.925, "LDA": 0.904}, {"member": "+2 V/nm", "r²SCAN+rVV10": 1.223, "PBEsol": 0.922, "LDA": 0.899, "HSE06": 1.876}], "agreement": {"margin": 0.003, "all methods": {"on_each_member's_sign": {"agree": 7, "disagree": 0}, "on_each_pair's_order": {"agree": 6, "disagree": 2, "too_close_to_tell": 13}}, "PBEsol against r²SCAN+rVV10": {"on_each_member's_sign": {"agree": 7, "disagree": 0}, "on_each_pair's_order": {"agree": 7, "disagree": 0, "too_close_to_tell": 14}, "mean_difference": -0.308, "mean_absolute_difference_as_percent_of_the_mean_size": 24.9, "mean_absolute_difference_in_changes_between_members_as_percent_of_their_mean_size": 64.3}, "LDA against r²SCAN+rVV10": {"on_each_member's_sign": {"agree": 7, "disagree": 0}, "on_each_pair's_order": {"agree": 10, "disagree": 0, "too_close_to_tell": 11}, "mean_difference": -0.328, "mean_absolute_difference_as_percent_of_the_mean_size": 26.6, "mean_absolute_difference_in_changes_between_members_as_percent_of_their_mean_size": 46.4}, "HSE06 against r²SCAN+rVV10": {"on_each_member's_sign": {"agree": 3, "disagree": 0}, "on_each_pair's_order": {"agree": 1, "disagree": 2}, "mean_difference": 0.639, "mean_absolute_difference_as_percent_of_the_mean_size": 51.8, "mean_absolute_difference_in_changes_between_members_as_percent_of_their_mean_size": 190.0}}}, {"quantity": "the energy of the top of the reversal over the polar form, in meV per cell", "methods_and_checks": ["Plane-wave PAW DFT in VASP, for free-standing layers with static nuclei, each in its method's own structure. Any values in HSE06 or the RPA are instead single points on the r²SCAN+rVV10 structures. Each layer's type of structure is assumed, and it may never have been made in that form. A step is the electrostatic potential in the vacuum above less that below. The top of the reversal is the highest point of the path by which every cell reverses at once, with the lattice held and with no field or carriers. Its mirror image is then as high, and a path through a symmetric midway form crosses both. The response to a field wasn't checked against measurements. The atoms are held."], "members": [{"member": "−2 V/nm", "r²SCAN+rVV10": 75.98, "PBEsol": 21.89, "LDA": 17.52}, {"member": "−1 V/nm", "r²SCAN+rVV10": 82.67, "PBEsol": 26.51, "LDA": 19.78}, {"member": "−0.4 V/nm", "r²SCAN+rVV10": 86.74, "PBEsol": 29.34, "LDA": 21.18}, {"member": "0 V/nm", "r²SCAN+rVV10": 89.49, "PBEsol": 31.26, "LDA": 22.13}, {"member": "+0.4 V/nm", "r²SCAN+rVV10": 92.26, "PBEsol": 33.19, "LDA": 23.09}, {"member": "+1 V/nm", "r²SCAN+rVV10": 96.46, "PBEsol": 36.14, "LDA": 24.57}, {"member": "+2 V/nm", "r²SCAN+rVV10": 103.56, "PBEsol": 41.15, "LDA": 27.1}], "agreement": {"margin": 0.05, "all methods": {"on_each_member's_sign": {"agree": 7, "disagree": 0}, "on_each_pair's_order": {"agree": 21, "disagree": 0}}, "PBEsol against r²SCAN+rVV10": {"on_each_member's_sign": {"agree": 7, "disagree": 0}, "on_each_pair's_order": {"agree": 21, "disagree": 0}, "mean_difference": -58.2, "mean_absolute_difference_as_percent_of_the_mean_size": 65.0, "mean_absolute_difference_in_changes_between_members_as_percent_of_their_mean_size": 30.2}, "LDA against r²SCAN+rVV10": {"on_each_member's_sign": {"agree": 7, "disagree": 0}, "on_each_pair's_order": {"agree": 21, "disagree": 0}, "mean_difference": -67.4, "mean_absolute_difference_as_percent_of_the_mean_size": 75.2, "mean_absolute_difference_in_changes_between_members_as_percent_of_their_mean_size": 65.3}}}, {"quantity": "the energy of the mirror image of the reversal's top over the polar form, in meV per cell", "methods_and_checks": ["Plane-wave PAW DFT in VASP, for free-standing layers with static nuclei, each in its method's own structure. Any values in HSE06 or the RPA are instead single points on the r²SCAN+rVV10 structures. Each layer's type of structure is assumed, and it may never have been made in that form. A step is the electrostatic potential in the vacuum above less that below. The top of the reversal is the highest point of the path by which every cell reverses at once, with the lattice held and with no field or carriers. Its mirror image is then as high, and a path through a symmetric midway form crosses both. The response to a field wasn't checked against measurements. The atoms are held."], "members": [{"member": "−2 V/nm", "r²SCAN+rVV10": 75.98, "PBEsol": 16.13, "LDA": 2.69}, {"member": "−1 V/nm", "r²SCAN+rVV10": 82.67, "PBEsol": 23.63, "LDA": 12.36}, {"member": "−0.4 V/nm", "r²SCAN+rVV10": 86.75, "PBEsol": 28.19, "LDA": 18.21}, {"member": "0 V/nm", "r²SCAN+rVV10": 89.49, "PBEsol": 31.26, "LDA": 22.13}, {"member": "+0.4 V/nm", "r²SCAN+rVV10": 92.26, "PBEsol": 34.35, "LDA": 26.06}, {"member": "+1 V/nm", "r²SCAN+rVV10": 96.46, "PBEsol": 39.02, "LDA": 31.99}, {"member": "+2 V/nm", "r²SCAN+rVV10": 103.56, "PBEsol": 46.91, "LDA": 41.94}], "agreement": {"margin": 0.05, "all methods": {"on_each_member's_sign": {"agree": 7, "disagree": 0}, "on_each_pair's_order": {"agree": 21, "disagree": 0}}, "PBEsol against r²SCAN+rVV10": {"on_each_member's_sign": {"agree": 7, "disagree": 0}, "on_each_pair's_order": {"agree": 21, "disagree": 0}, "mean_difference": -58.2, "mean_absolute_difference_as_percent_of_the_mean_size": 65.0, "mean_absolute_difference_in_changes_between_members_as_percent_of_their_mean_size": 11.6}, "LDA against r²SCAN+rVV10": {"on_each_member's_sign": {"agree": 7, "disagree": 0}, "on_each_pair's_order": {"agree": 21, "disagree": 0}, "mean_difference": -67.4, "mean_absolute_difference_as_percent_of_the_mean_size": 75.2, "mean_absolute_difference_in_changes_between_members_as_percent_of_their_mean_size": 42.3}}}]}